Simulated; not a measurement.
{"material": "Fm-3m TiC(100) on P4/nmm SnO(001)", "family": "metals on semiconductors and insulators", "design": {"substrate": "SnO", "film": "TiC", "fit": 1}, "method": "One abrupt interface between two stoichiometric slabs in vacuum, at 0 K, with the film strained to the substrate. Indices are on the axes of each space group's standard setting. Each crystal was relaxed beforehand in r²SCAN+rVV10 in VASP. The learned potential PET-MAD ranked its faces and endings, and with D3 chose the arrangement, and but for magnetic metals and some other magnets set the film's thinning and inner displacements and each slab's far face, which DFT holds as they are. r²SCAN+rVV10 in our DFT code (PAW, 480 eV, dipole correction) relaxed up to 6 Å on each side of the interface, and the same atoms of each slab alone, for up to three pairs of endings. The values are those of the pair with the highest work of separation less the cost of its two cuts, which is the potential's less what the bare slabs gain in DFT. Band edges are those of the unstrained bulk crystals in HSE06, plus any spin–orbit shift from r²SCAN in VASP, lined up by the atoms' potentials in each slab's middle, and followed to the interface along any field there.", "check_against_measurements": {"summary": "The barriers were compared with published measurements on 249 pairs, whatever face was measured and with a pair's two barriers related by its measured gap, and were 0.45 eV off for electrons and 0.53 for holes (root mean square), with the largest misses on wide gaps. Their differences between two substrates under one metal beat predicting none, though for electrons only narrowly without the gaps of over 5 eV, but those between two metals on one substrate didn't: they were 0.44 eV off against 0.38, though 70% of those measured at 0.2 eV or more had the right sign. The works were compared with those of 62 pairs, mostly from liquid drops on ceramics or glass and then raised by 28% (the median by which the solid metals' calculated surface energies exceed their liquids' measured surface tensions), and were 0.76 J/m² too high on average, most of all on nitrides, SiC and diamond, and their differences were worse than predicting none (1.04 against 0.54 J/m²). The dipole is unchecked. Where two metals' barriers were calculated to differ by 0.65 eV or more, the measured difference was typically a third of that, so a ranking of metals is the calculation's, and may not hold in real contacts. The 25 electron barriers that were calculated at 0.6 eV or less, with 1.5 eV or more for holes, were 0.5 eV too low on average. About a fifth of the library was added after this comparison: most of its magnets, ordered alloys and semimetals, every crystal of over 24 atoms, and those with Pr, Nd or a noble gas. Eleven electron barriers with those metals, seven of them Cr's, were then 0.77 eV off, or 0.43 without Cr on BN, which was 2.2 eV too low. Three more were stopped unfinished.", "properties": {"electron barrier": {"bar": "missed, with an error in a change of substrate of 0.63 eV, against a bar of 0.40 and 1.31 for predicting no change", "least_change_taken_as_resolved": "0.65 eV"}, "hole barrier": {"bar": "missed, with an error in a change of substrate of 0.80 eV, against a bar of 0.40 and 1.71 for predicting no change", "least_change_taken_as_resolved": "0.8 eV"}}, "failed": {"a barrier's change between two metals on one substrate": "an error of 0.44 eV, against a bar of 0.40 and 0.38 for predicting no change", "work of separation": "an error in a change of 1.04 J/m², against a bar of 0.45 and 0.54 for predicting no change"}}, "warnings": ["Nothing tests how far the two crystals would react in time, or whether this interface could be grown. Other faces, endings or oxygen contents can give very different values."], "caution": "Some of these results are doubtful; see the notes after them.", "substrate": {"formula": "SnO", "space_group": "P4/nmm", "lattice_lengths_A": [3.797, 3.797, 4.771], "face": "(001)", "cells_in_the_ending": 1, "outer_planes_before_relaxing": "Sn, O₂ at 1.2 Å, Sn at 2.3 Å", "on_the_relaxed_bare_face": "each element's outermost atom lies at a depth of 0.0 Å for Sn and 1.2 Å for O", "hse06_gap_eV": 0.24, "r2scan_rvv10_gap_without_spin_orbit_coupling_eV": -0.01, "spin_orbit_coupling_included": true, "bare_ionisation_energy_eV": 4.36, "bare_electron_affinity_eV": 4.12}, "film": {"formula": "TiC", "space_group": "Fm-3m", "lattice_lengths_A": [4.326, 4.326, 4.326], "face": "(100)", "cells_in_the_ending": 1, "outer_planes_before_relaxing": "TiC, TiC at 2.2 Å", "on_the_relaxed_bare_face": "each element's outermost atom lies at a depth of 0.0 Å for C and 0.1 Å for Ti", "note": "The lattice lengths are the unstrained crystal's, and the bare levels the strained film's.", "bare_work_function_eV": 4.6}, "fit": "8 cells of TiC(100) on 5 of SnO(001), with [010] along [120], in 72.1 Å² and 196 atoms; the film is strained by −1.9% and −1.9% in the plane and +1.1% along its normal", "values": {"electron_barrier_eV": -0.3, "hole_barrier_eV": 0.54, "work_of_separation_J_per_m2": 0.44, "shortest_distance_across_A": 2.11, "interface_dipole_eV": 0.77}, "standard_errors": {"electron_barrier_eV": 0.3, "hole_barrier_eV": 0.3, "interface_dipole_eV": 0.3}, "definitions": {"electron_barrier_eV": "The substrate's conduction edge less the Fermi level.", "hole_barrier_eV": "The Fermi level less the substrate's valence edge.", "work_of_separation_J_per_m2": "The energy to part the interface into two relaxed slabs, with the film still strained.", "shortest_distance_across_A": "The shortest distance between an atom of the substrate and one of the film.", "interface_dipole_eV": "How far joining raises the film's levels against the substrate's, from where a common vacuum level puts them.", "standard_errors": "Rough allowances for tied endings, a field in a slab, charge in r²SCAN's bands or a semimetal's gap on the k-mesh. They aren't statistical, and leave out the method's own error."}, "search": ["the learned potential PET-MAD, with D3's dispersion, relaxed 32 placings, and has a work of separation of 0.65 J/m² for this one", "SnO ends, before relaxing and in one cell of its face, in Sn, O₂ at 1.2 Å, Sn at 2.3 Å", "TiC ends, before relaxing and in one cell of its face, in TiC, TiC at 2.2 Å"], "other_endings": [], "bonding": "shortest distance across 2.11 Å (C–Sn, the film's atom first); contacts within 1.17 times their covalent radii and 0.7 Å of both atoms' shortest: C–Sn 1.4 per nm² at 2.11 Å, Ti–Sn 5.5 per nm² at 2.86 Å", "structure": {"cell_A": [[3.797, 7.594, 0.0], [-7.594, 3.797, 0.0], [0.0, 0.0, 50.4]], "symbols": "Sn O O Sn Sn O O Sn Sn O O Sn Sn O O Sn Sn O O Sn Sn O O Sn Sn O O Sn Sn O O Sn Sn O O Sn Sn O O Sn Sn O O Sn Sn O O Sn Sn O O Sn Sn O O Sn Sn O O Sn Sn O O Sn Sn O O Sn Sn O O Sn Sn O O Sn Sn O O Sn Sn O O Sn Sn O O Sn Sn O O Sn Sn O O Sn Sn O O Sn Ti C Ti C Ti C Ti C Ti C Ti C Ti C Ti C Ti C Ti C Ti C Ti C Ti C Ti C Ti C Ti C Ti C Ti C Ti C Ti C Ti C Ti C Ti C Ti C Ti C Ti C Ti C Ti C Ti C Ti C Ti C Ti C Ti C Ti C Ti C Ti C Ti C Ti C Ti C Ti C Ti C Ti C Ti C Ti C Ti C Ti C Ti C Ti C", "substrate_atoms": 100, "positions_from_the_learned_potential_A": [[-3.8, 5.7, 7.67], [-3.8, 3.8, 8.84], [-1.9, 5.7, 8.84], [-1.9, 3.8, 9.99], [-3.8, 5.7, 12.58], [-3.8, 3.8, 13.73], [-1.9, 5.7, 13.73], [-1.9, 3.8, 14.88], [-3.8, 5.7, 17.35], [-3.8, 3.8, 18.5], [-1.9, 5.7, 18.5], [-1.9, 3.8, 19.65], [-3.8, 5.7, 22.12], [-3.8, 3.8, 23.27], [-1.9, 5.7, 23.27], [-1.9, 3.8, 24.42], [-3.74, 5.75, 27.04], [-3.79, 3.79, 28.04], [-1.96, 5.72, 28.41], [-1.9, 3.67, 29.24], [-3.8, 9.5, 7.67], [-3.8, 7.6, 8.84], [-1.9, 9.5, 8.84], [-1.9, 7.6, 9.99], [-3.8, 9.49, 12.58], [-3.8, 7.59, 13.73], [-1.9, 9.49, 13.73], [-1.9, 7.59, 14.88], [-3.8, 9.49, 17.35], [-3.8, 7.59, 18.5], [-1.9, 9.49, 18.5], [-1.9, 7.59, 19.65], [-3.8, 9.49, 22.12], [-3.8, 7.59, 23.27], [-1.9, 9.49, 23.27], [-1.9, 7.59, 24.42], [-3.73, 9.44, 27.04], [-3.77, 7.66, 28.41], [-1.83, 9.46, 28.41], [-1.9, 7.59, 29.38], [-0.0, 1.9, 7.67], [-0.01, 0.0, 8.84], [-5.7, 5.7, 8.84], [-5.7, 3.8, 9.99], [-0.0, 1.9, 12.58], [0.0, 0.0, 13.73], [-5.7, 5.7, 13.73], [-5.7, 3.8, 14.88], [-0.0, 1.9, 17.35], [0.0, 0.0, 18.5], [-5.7, 5.7, 18.5], [-5.7, 3.8, 19.65], [-0.0, 1.9, 22.12], [0.0, 0.0, 23.27], [-5.7, 5.7, 23.27], [-5.7, 3.8, 24.42], [0.0, 1.89, 26.83], [-7.43, 3.79, 27.97], [-5.69, 5.85, 27.97], [-5.69, 3.92, 29.24], [-0.0, 5.7, 7.67], [-0.01, 3.8, 8.84], [1.89, 5.7, 8.84], [1.89, 3.8, 9.99], [-0.0, 5.7, 12.58], [-0.0, 3.8, 13.73], [1.9, 5.7, 13.73], [1.9, 3.8, 14.88], [-0.0, 5.7, 17.35], [-0.0, 3.8, 18.5], [1.9, 5.7, 18.5], [1.9, 3.8, 19.65], [-0.0, 5.7, 22.12], [-0.0, 3.8, 23.27], [1.9, 5.7, 23.27], [1.9, 3.8, 24.42], [-0.06, 5.74, 27.04], [-0.16, 3.8, 27.97], [1.9, 5.69, 28.04], [1.78, 3.8, 29.24], [-3.8, 1.9, 7.67], [-0.01, 7.6, 8.84], [-1.9, 1.9, 8.84], [1.89, 7.6, 9.99], [-0.0, 9.49, 12.58], [-0.0, 7.59, 13.73], [-1.9, 1.9, 13.73], [1.9, 7.59, 14.88], [-0.0, 9.49, 17.35], [-0.0, 7.59, 18.5], [-1.9, 1.9, 18.5], [1.9, 7.59, 19.65], [-0.0, 9.49, 22.12], [-0.0, 7.59, 23.27], [-1.9, 1.9, 23.27], [1.9, 7.59, 24.42], [-0.05, 9.43, 27.05], [-0.02, 7.52, 28.41], [-1.9, 1.74, 27.98], [2.03, 7.58, 29.24], [-4.73, 6.64, 42.62], [0.96, 3.79, 42.73], [0.96, 3.79, 40.51], [-4.73, 6.64, 40.53], [-4.73, 6.64, 38.35], [0.96, 3.79, 38.36], [0.96, 3.79, 36.18], [-4.73, 6.64, 36.17], [-4.74, 6.64, 34.01], [0.97, 3.79, 33.99], [0.97, 3.79, 31.88], [-4.7, 6.63, 31.79], [-2.83, 10.44, 42.62], [2.86, 7.59, 42.73], [2.86, 7.59, 40.51], [-2.83, 10.44, 40.53], [-2.83, 10.44, 38.35], [2.86, 7.59, 38.36], [2.86, 7.59, 36.18], [-2.83, 10.44, 36.17], [-2.84, 10.45, 34.01], [2.86, 7.59, 33.99], [2.86, 7.59, 31.88], [-2.85, 10.41, 31.79], [-3.78, 3.79, 42.62], [-5.68, 4.74, 42.73], [-5.68, 4.74, 40.51], [-3.78, 3.79, 40.53], [-3.78, 3.79, 38.35], [-5.68, 4.74, 38.36], [-5.68, 4.74, 36.18], [-3.78, 3.79, 36.16], [-3.78, 3.79, 34.02], [-5.68, 4.74, 33.99], [-5.68, 4.74, 31.88], [-3.78, 3.79, 31.8], [-0.94, 4.74, 42.62], [-2.83, 5.69, 42.73], [-2.83, 5.69, 40.51], [-0.94, 4.74, 40.53], [-0.94, 4.74, 38.35], [-2.83, 5.69, 38.36], [-2.84, 5.68, 36.18], [-0.93, 4.74, 36.17], [-0.93, 4.74, 34.01], [-2.83, 5.7, 33.98], [-2.85, 5.67, 31.93], [-0.92, 4.77, 31.79], [-1.88, 7.59, 42.62], [-3.78, 8.54, 42.73], [-3.78, 8.54, 40.51], [-1.88, 7.59, 40.53], [-1.88, 7.59, 38.35], [-3.78, 8.54, 38.36], [-3.79, 8.54, 36.18], [-1.88, 7.59, 36.16], [-1.89, 7.59, 34.1], [-3.77, 8.53, 33.98], [-3.81, 8.56, 31.93], [-1.88, 7.59, 31.5], [0.96, 8.54, 42.62], [-0.93, 9.49, 42.73], [-0.94, 9.49, 40.51], [0.96, 8.54, 40.53], [0.96, 8.54, 38.35], [-0.93, 9.49, 38.36], [-0.93, 9.5, 36.18], [0.96, 8.54, 36.17], [0.97, 8.55, 34.01], [-0.94, 9.48, 33.98], [-0.92, 9.51, 31.93], [0.94, 8.56, 31.79], [0.01, 1.89, 42.62], [-1.88, 2.84, 42.73], [-1.88, 2.84, 40.51], [0.01, 1.89, 40.53], [0.01, 1.89, 38.35], [-1.88, 2.84, 38.36], [-1.88, 2.84, 36.18], [0.01, 1.89, 36.16], [0.01, 1.9, 34.01], [-1.88, 2.85, 33.99], [-1.88, 2.85, 31.88], [0.01, 1.9, 31.75], [1.91, 5.69, 42.62], [0.01, 6.64, 42.73], [0.01, 6.64, 40.51], [1.91, 5.69, 40.53], [1.91, 5.69, 38.35], [0.02, 6.64, 38.36], [0.02, 6.64, 36.18], [1.91, 5.69, 36.16], [1.91, 5.69, 34.02], [0.0, 6.65, 33.98], [0.04, 6.62, 31.93], [1.91, 5.69, 31.79]], "relaxed_positions_A": [[-3.8, 5.7, 7.67], [-3.8, 3.8, 8.84], [-1.9, 5.7, 8.84], [-1.9, 3.8, 9.99], [-3.8, 5.7, 12.58], [-3.8, 3.8, 13.73], [-1.9, 5.7, 13.73], [-1.9, 3.8, 14.88], [-3.8, 5.7, 17.35], [-3.8, 3.8, 18.5], [-1.9, 5.7, 18.5], [-1.9, 3.8, 19.65], [-3.8, 5.7, 22.12], [-3.8, 3.8, 23.27], [-1.9, 5.7, 23.27], [-1.9, 3.8, 24.42], [-3.73, 5.75, 26.98], [-3.79, 3.79, 27.98], [-1.94, 5.72, 28.34], [-1.89, 3.65, 29.18], [-3.8, 9.5, 7.67], [-3.8, 7.6, 8.84], [-1.9, 9.5, 8.84], [-1.9, 7.6, 9.99], [-3.8, 9.49, 12.58], [-3.8, 7.59, 13.73], [-1.9, 9.49, 13.73], [-1.9, 7.59, 14.88], [-3.8, 9.49, 17.35], [-3.8, 7.59, 18.5], [-1.9, 9.49, 18.5], [-1.9, 7.59, 19.65], [-3.8, 9.49, 22.12], [-3.8, 7.59, 23.27], [-1.9, 9.49, 23.27], [-1.9, 7.59, 24.42], [-3.73, 9.43, 26.98], [-3.77, 7.64, 28.33], [-1.84, 9.47, 28.33], [-1.89, 7.59, 29.33], [-0.0, 1.9, 7.67], [-0.01, 0.0, 8.84], [-5.7, 5.7, 8.84], [-5.7, 3.8, 9.99], [0.0, 1.9, 12.58], [0.0, 0.0, 13.73], [-5.7, 5.7, 13.73], [-5.7, 3.8, 14.88], [0.0, 1.9, 17.35], [0.0, 0.0, 18.5], [-5.7, 5.7, 18.5], [-5.7, 3.8, 19.65], [0.0, 1.9, 22.12], [0.0, 0.0, 23.27], [-5.7, 5.7, 23.27], [-5.7, 3.8, 24.42], [0.0, 1.9, 26.73], [-7.43, 3.79, 27.87], [-5.69, 5.86, 27.87], [-5.7, 3.94, 29.18], [-0.0, 5.7, 7.67], [-0.01, 3.8, 8.84], [1.89, 5.7, 8.84], [1.89, 3.8, 9.99], [0.0, 5.7, 12.58], [0.0, 3.8, 13.73], [1.9, 5.7, 13.73], [1.9, 3.8, 14.88], [0.0, 5.7, 17.35], [0.0, 3.8, 18.5], [1.9, 5.7, 18.5], [1.9, 3.8, 19.65], [0.0, 5.7, 22.12], [0.0, 3.8, 23.27], [1.9, 5.7, 23.27], [1.9, 3.8, 24.42], [-0.05, 5.75, 26.98], [-0.16, 3.79, 27.87], [1.9, 5.69, 27.98], [1.76, 3.79, 29.18], [-3.8, 1.9, 7.67], [-0.01, 7.6, 8.84], [-1.9, 1.9, 8.84], [1.89, 7.6, 9.99], [0.0, 9.49, 12.58], [0.0, 7.59, 13.73], [-1.9, 1.9, 13.73], [1.9, 7.59, 14.88], [0.0, 9.49, 17.35], [0.0, 7.59, 18.5], [-1.9, 1.9, 18.5], [1.9, 7.59, 19.65], [0.0, 9.49, 22.12], [0.0, 7.59, 23.27], [-1.9, 1.9, 23.27], [1.9, 7.59, 24.42], [-0.05, 9.43, 26.98], [-0.02, 7.54, 28.34], [-1.89, 1.73, 27.87], [2.05, 7.6, 29.18], [-4.74, 6.64, 42.68], [0.96, 3.79, 42.79], [0.96, 3.79, 40.57], [-4.74, 6.64, 40.59], [-4.74, 6.64, 38.41], [0.96, 3.79, 38.42], [0.96, 3.79, 36.24], [-4.73, 6.64, 36.24], [-4.74, 6.64, 34.08], [0.96, 3.79, 34.05], [0.98, 3.79, 31.93], [-4.72, 6.63, 31.88], [-2.84, 10.44, 42.68], [2.86, 7.59, 42.79], [2.86, 7.59, 40.57], [-2.84, 10.44, 40.59], [-2.84, 10.44, 38.41], [2.86, 7.59, 38.42], [2.86, 7.59, 36.24], [-2.84, 10.44, 36.24], [-2.84, 10.44, 34.08], [2.86, 7.59, 34.05], [2.84, 7.59, 31.93], [-2.85, 10.42, 31.88], [-3.79, 3.79, 42.68], [-5.68, 4.74, 42.79], [-5.69, 4.74, 40.57], [-3.79, 3.79, 40.59], [-3.79, 3.79, 38.41], [-5.68, 4.74, 38.42], [-5.69, 4.74, 36.24], [-3.79, 3.79, 36.22], [-3.79, 3.79, 34.1], [-5.69, 4.74, 34.05], [-5.69, 4.73, 31.93], [-3.79, 3.79, 31.82], [-0.94, 4.74, 42.68], [-2.84, 5.69, 42.79], [-2.84, 5.69, 40.57], [-0.94, 4.74, 40.59], [-0.94, 4.74, 38.41], [-2.84, 5.69, 38.42], [-2.84, 5.69, 36.26], [-0.94, 4.75, 36.24], [-0.94, 4.74, 34.08], [-2.83, 5.7, 34.03], [-2.85, 5.67, 31.98], [-0.92, 4.76, 31.88], [-1.89, 7.59, 42.68], [-3.79, 8.54, 42.79], [-3.79, 8.54, 40.57], [-1.89, 7.59, 40.59], [-1.89, 7.59, 38.41], [-3.78, 8.54, 38.42], [-3.79, 8.54, 36.26], [-1.89, 7.59, 36.21], [-1.89, 7.59, 34.18], [-3.78, 8.54, 34.03], [-3.8, 8.56, 31.98], [-1.89, 7.59, 31.44], [0.96, 8.54, 42.68], [-0.94, 9.49, 42.79], [-0.94, 9.49, 40.57], [0.96, 8.54, 40.59], [0.96, 8.54, 38.41], [-0.94, 9.49, 38.42], [-0.93, 9.5, 36.26], [0.96, 8.54, 36.24], [0.97, 8.54, 34.08], [-0.94, 9.48, 34.03], [-0.92, 9.51, 31.98], [0.95, 8.55, 31.88], [0.01, 1.9, 42.68], [-1.89, 2.84, 42.79], [-1.89, 2.85, 40.57], [0.01, 1.89, 40.59], [0.01, 1.9, 38.41], [-1.89, 2.84, 38.42], [-1.89, 2.84, 36.24], [0.01, 1.9, 36.23], [0.01, 1.9, 34.07], [-1.89, 2.85, 34.05], [-1.88, 2.86, 31.93], [0.01, 1.9, 31.81], [1.91, 5.69, 42.68], [0.01, 6.64, 42.79], [0.01, 6.64, 40.57], [1.91, 5.69, 40.59], [1.91, 5.69, 38.41], [0.01, 6.64, 38.42], [0.02, 6.64, 36.26], [1.91, 5.69, 36.22], [1.91, 5.69, 34.1], [0.0, 6.65, 34.03], [0.03, 6.62, 31.98], [1.91, 5.69, 31.82]], "largest_force_eV_per_A": 0.035}, "notes_on_the_results": {"known_limit": "Against measurements of liquid metals on crystals with a gap, this method's works of separation did worse than predicting no change. They are those of ideal, clean faces, and can be many times the measured ones, above all on diamond, SiC and nitrides. ", "warnings": ["r²SCAN all but closes SnO's gap, so its edges are less sure.", "The Fermi level has reached r²SCAN's own conduction band, whose carriers hold it back, so the barriers are less sure. The edges are read just behind the relaxed atoms.", "A negative barrier's size isn't reliable, since the edges were corrected after the charge had settled, and the k-mesh misses the band's extremum. It means that there is little or no barrier, and that the other is about the gap."]}, "run_times": ["structure search with the learned potential PET-MAD and D3 (196 atoms): 267 s on 16 vCPUs (Intel Xeon).", "r²SCAN+rVV10 potentials and edges of a bulk crystal in our DFT code (4 atoms): 7 s on 16 vCPUs (Intel Xeon).", "HSE06 band edges of a bulk crystal in our DFT code (4 atoms): 8 s on 16 vCPUs (AMD EPYC).", "r²SCAN+rVV10 relaxation of a slab in our DFT code, 3 runs (96 to 196 atoms): 66 to 653 s each on 16 vCPUs (AMD EPYC, Intel Xeon).", "r²SCAN+rVV10 single point of a slab in our DFT code (196 atoms): 215 s on 60 vCPUs (AMD EPYC).", "r²SCAN+rVV10 single point of a slab in our DFT code, 2 runs (96 to 100 atoms): 114 to 131 s each on 16 vCPUs (AMD EPYC, Intel Xeon)."]}